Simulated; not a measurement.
{"material": "C2/c Li₃TaO₄(20-1) on P-42₁m BaTe₃(100)", "family": "junctions of semiconductors and insulators", "design": {"substrate": "BaTe3", "film": "Li3TaO4", "fit": 1}, "method": "One abrupt interface between two stoichiometric slabs in vacuum, at 0 K, with the film strained to the substrate. Indices are on the axes of each space group's standard setting. Each crystal was relaxed beforehand in r²SCAN+rVV10 in VASP. The learned potential PET-MAD ranked its faces and endings, and with D3 chose the arrangement, and but for magnetic metals and some other magnets set the film's thinning and inner displacements and each slab's far face, which DFT holds as they are. r²SCAN+rVV10 in our DFT code (PAW, 480 eV, dipole correction) relaxed up to 6 Å on each side of the interface, and the same atoms of each slab alone, for up to three pairs of endings. The values are those of the pair with the highest work of separation less the cost of its two cuts, which is the potential's less what the bare slabs gain in DFT. Band edges are those of the unstrained bulk crystals in HSE06, plus any spin–orbit shift from r²SCAN in VASP, lined up by the atoms' potentials in each slab's middle, and followed to the interface along any field there.", "check_against_measurements": {"summary": "The valence offsets were compared with published measurements on 103 pairs, whatever face was measured, and the conduction offsets on 40, many of them derived from measured gaps. They were 0.91 and 0.93 eV off (root mean square). Half of the valence offsets were within 0.38 eV, but 19 missed by over 1 eV, and the worst by 3.9 eV. Sorted afterwards, those with a face that is said to be made neutral by a partly filled plane, or with a warning of a field, did no better than predicting no change, and those with a gap of over 6 eV were about 1.2 eV off. The work and the dipole are unchecked. About a fifth of the library was added after this comparison: most of its magnets, ordered alloys and semimetals, every crystal of over 24 atoms, and those with Pr, Nd or a noble gas.", "properties": {"valence offset": {"bar": "missed, with a mean error in a change of 0.92 eV, against a bar of 0.35 and 1.76 for predicting no change", "least_change_taken_as_resolved": "0.95 eV"}, "conduction offset": {"bar": "missed, with a mean error in a change of 0.70 eV, against a bar of 0.35 and 1.42 for predicting no change", "least_change_taken_as_resolved": "0.95 eV"}}}, "warnings": ["Only those faces of Li₃TaO₄ that have small cells were tried, so it may have one of lower energy.", "Nothing tests how far the two crystals would react in time, or whether this interface could be grown. Other faces, endings or oxygen contents can give very different values."], "caution": "Some of these results are doubtful; see the notes after them.", "substrate": {"formula": "BaTe3", "space_group": "P-42_1m", "lattice_lengths_A": [7.971, 7.971, 4.426], "face": "(100)", "cells_in_the_ending": 1, "outer_planes_before_relaxing": "Te, BaTe at 1.6 Å", "on_the_relaxed_bare_face": "each element's outermost atom lies at a depth of 0.0 Å for Te and 2.0 Å for Ba", "hse06_gap_eV": 1.38, "r2scan_rvv10_gap_without_spin_orbit_coupling_eV": 1.07, "spin_orbit_coupling_included": true, "bare_ionisation_energy_eV": 5.69, "bare_electron_affinity_eV": 4.3}, "film": {"formula": "Li3TaO4", "space_group": "C2/c", "lattice_lengths_A": [8.431, 8.459, 9.246], "face": "(20-1)", "cells_in_the_ending": 1, "outer_planes_before_relaxing": "O, Li₅TaO₇ at 2.0 Å, LiTa at 2.2 Å (the cut goes through a plane of Li₆Ta₂O₈, and leaves it partly filled, with O)", "on_the_relaxed_bare_face": "each element's outermost atom lies at a depth of 0.0 Å for O, 1.7 Å for Ta and 2.2 Å for Li", "note": "The lattice lengths are the unstrained crystal's, and the bare levels the strained film's.", "hse06_gap_eV": 6.16, "r2scan_rvv10_gap_without_spin_orbit_coupling_eV": 5.12, "spin_orbit_coupling_included": true, "bare_ionisation_energy_eV": 8.75, "bare_electron_affinity_eV": 2.59}, "fit": "1 cell of Li₃TaO₄(20-1) on 2 of BaTe₃(100), with [010] along [001], in 70.6 Å² and 192 atoms; the film is strained by +4.7% and −3.2% in the plane and −0.2% along its normal", "values": {"valence_offset_eV": -3.08, "conduction_offset_eV": 1.69, "work_of_separation_J_per_m2": 0.66, "shortest_distance_across_A": 2.58, "interface_dipole_eV": -0.02, "alignment": "straddling (type I), with the lower conduction edge in BaTe₃ and the higher valence edge in BaTe₃"}, "standard_errors": {}, "definitions": {"valence_offset_eV": "The film's valence edge less the substrate's.", "conduction_offset_eV": "The film's conduction edge less the substrate's.", "work_of_separation_J_per_m2": "The energy to part the interface into two relaxed slabs, with the film still strained.", "shortest_distance_across_A": "The shortest distance between an atom of the substrate and one of the film.", "interface_dipole_eV": "How far joining raises the film's levels against the substrate's, from where a common vacuum level puts them."}, "search": ["the learned potential PET-MAD, with D3's dispersion, relaxed 64 placings of 2 pairs of endings, and has a work of separation of 0.73 J/m² for this one", "BaTe₃ ends, before relaxing and in one cell of its face, in Te, BaTe at 1.6 Å", "Li₃TaO₄ ends, before relaxing and in one cell of its face, in O, Li₅TaO₇ at 2.0 Å, LiTa at 2.2 Å (the cut goes through a plane of Li₆Ta₂O₈, and leaves it partly filled, with O)"], "other_endings": ["in the same DFT with Li₃TaO₄ ending in Li₅TaO₈, LiTa at 0.3 Å, Li₅TaO₈ at 2.3 Å, LiTa at 2.4 Å, which ranks 0.36 J/m² behind: valence offset −2.94 eV, conduction offset +1.84 eV, dipole −1.13 eV and work of separation 0.46 J/m², with a bare ionisation energy of 7.50 eV for Li₃TaO₄ and O–Te nearest across (its joined cell's furthest atom, of Te, moved 0.63 Å)"], "bonding": "shortest distance across 2.58 Å (O–Ba, the film's atom first); contacts within 1.17 times their covalent radii and 0.7 Å of both atoms' shortest: O–Ba 4.3 per nm² at 2.58–3.03 Å, Li–Te 4.3 per nm² at 2.76–2.98 Å", "structure": {"cell_A": [[-8.853, 0.0, 0.0], [-4.426, -7.971, 0.0], [0.0, 0.0, 57.6]], "symbols": "Te Ba Te Te Te Ba Te Te Te Ba Te Te Te Ba Te Te Te Ba Te Te Te Ba Te Te Te Ba Te Te Te Ba Te Te Te Ba Te Te Te Ba Te Te Te Ba Te Te Te Ba Te Te O Li Ta O Li O O Li Li O O Li O O Ta Li Li Ta O O Li O O Li Li O O Li O O Ta Li Li Ta O O Li O O Li Li O O Li O O Ta Li Li Ta O O Li O O Li Li O O Li O O Ta Li Li Ta O O Li O O Li Li O O Li O O Ta Li Li Ta O O Li O O Li Li O O Li O O Ta Li Li Ta O O Li O O Li Li O O Li O O Ta Li Li Ta O O Li O O Li Li O O Li O O Ta Li Li Ta O O Li O O Li Li O O Li O Ta Li O", "substrate_atoms": 48, "positions_from_the_learned_potential_A": [[-6.67, -5.99, 6.63], [-8.85, -4.0, 8.63], [-4.92, -7.63, 8.06], [-6.6, -1.4, 9.69], [-6.63, -5.61, 10.75], [-4.43, 0.0, 12.3], [-8.32, -3.99, 12.3], [-6.66, -2.38, 13.9], [-6.62, -6.37, 14.69], [-8.85, -3.99, 16.29], [-0.54, 0.0, 16.29], [-6.62, -1.6, 17.89], [-6.66, -5.59, 18.67], [-4.43, 0.0, 20.27], [-8.32, -3.99, 20.27], [-6.66, -2.38, 21.87], [-6.62, -6.37, 22.66], [-8.85, -3.99, 24.26], [-0.54, 0.0, 24.26], [-6.68, -1.58, 25.83], [-6.4, -5.66, 26.79], [-4.54, -0.02, 28.1], [-8.47, -4.23, 28.06], [-6.73, -2.66, 29.48], [-11.1, -5.99, 6.63], [-4.42, -4.0, 8.63], [-9.35, -7.63, 8.06], [-2.17, -1.4, 9.69], [-11.06, -5.61, 10.75], [0.0, 0.0, 12.3], [-3.89, -3.99, 12.3], [-2.23, -2.38, 13.9], [-11.05, -6.37, 14.69], [-4.43, -3.99, 16.29], [-4.96, 0.0, 16.29], [-2.2, -1.6, 17.89], [-11.08, -5.59, 18.67], [0.0, 0.0, 20.27], [-3.89, -3.99, 20.27], [-2.23, -2.38, 21.87], [-11.05, -6.37, 22.66], [-4.43, -3.99, 24.26], [-4.96, 0.0, 24.26], [-2.15, -1.63, 25.87], [-11.25, -5.61, 26.59], [-13.04, -7.81, 28.72], [-4.09, -4.0, 28.29], [-2.35, -1.93, 29.98], [-4.56, -5.49, 50.97], [-6.85, -7.58, 48.88], [-4.59, -5.59, 49.24], [-6.76, -1.48, 48.96], [-4.35, -1.6, 48.79], [-11.26, -5.64, 48.91], [-6.49, -5.63, 48.82], [-8.79, -1.35, 48.81], [-2.5, -3.67, 48.85], [-9.04, -7.57, 48.82], [-4.19, -7.49, 48.82], [-6.36, -3.37, 48.75], [-2.09, -1.62, 48.76], [-4.43, -3.63, 48.69], [-10.95, -7.59, 48.61], [-8.44, -5.78, 48.56], [-8.41, -3.53, 46.48], [-2.0, -1.66, 46.88], [-4.37, -5.51, 46.74], [-11.02, -7.6, 46.77], [-6.56, -5.64, 46.82], [-4.13, -1.66, 46.76], [-8.95, -1.73, 46.77], [-11.12, -5.5, 46.72], [-8.77, -7.71, 46.73], [-6.43, -3.5, 46.69], [-2.36, -3.57, 46.72], [-4.39, -7.43, 46.72], [-8.77, -5.47, 46.65], [-6.58, -7.66, 46.63], [-4.53, -3.63, 46.57], [-6.83, -1.59, 46.54], [-11.3, -7.57, 44.79], [-8.96, -5.62, 44.77], [-2.14, -1.54, 44.75], [-4.34, -3.61, 44.68], [-8.74, -1.61, 44.65], [-6.78, -5.64, 44.65], [-10.84, -5.65, 44.63], [-4.31, -1.54, 44.63], [-6.62, -3.68, 44.65], [-4.53, -7.52, 44.63], [-8.59, -7.52, 44.62], [-2.23, -3.53, 44.6], [-6.59, -1.55, 44.56], [-8.77, -3.65, 44.51], [-6.42, -7.55, 44.5], [-4.13, -5.58, 44.45], [-4.12, -3.59, 42.72], [-6.42, -1.61, 42.68], [-8.77, -5.52, 42.66], [-6.6, -7.62, 42.62], [-11.09, -5.64, 42.58], [-8.59, -1.65, 42.56], [-4.53, -1.65, 42.55], [-6.61, -5.48, 42.53], [-4.32, -7.67, 42.55], [-1.98, -3.53, 42.52], [-6.77, -3.53, 42.51], [-8.71, -7.51, 42.49], [-4.35, -5.53, 42.45], [-11.02, -7.63, 42.41], [-8.95, -3.56, 42.4], [-2.39, -1.59, 42.35], [-6.82, -7.57, 40.62], [-4.52, -5.6, 40.57], [-6.6, -1.53, 40.56], [-8.77, -3.63, 40.51], [-4.28, -1.66, 40.48], [-11.2, -5.63, 40.45], [-6.41, -5.64, 40.44], [-8.75, -1.5, 40.42], [-2.19, -3.68, 40.44], [-8.96, -7.52, 40.42], [-13.02, -7.52, 40.41], [-6.66, -3.53, 40.39], [-2.17, -1.55, 40.35], [-4.34, -3.65, 40.3], [-10.84, -7.55, 40.29], [-8.55, -5.58, 40.24], [-8.55, -3.59, 38.52], [-1.99, -1.62, 38.47], [-4.34, -5.52, 38.46], [-11.02, -7.62, 38.41], [-6.66, -5.64, 38.37], [-4.17, -1.65, 38.35], [-8.96, -1.65, 38.34], [-11.04, -5.49, 38.32], [-8.75, -7.67, 38.34], [-6.41, -3.53, 38.31], [-2.35, -3.54, 38.31], [-4.28, -7.51, 38.28], [-8.77, -5.53, 38.25], [-6.6, -7.63, 38.2], [-4.52, -3.57, 38.19], [-6.81, -1.59, 38.14], [-11.22, -7.55, 36.45], [-8.94, -5.58, 36.37], [-2.19, -1.53, 36.35], [-4.35, -3.65, 36.31], [-8.68, -1.63, 36.31], [-6.77, -5.62, 36.24], [-10.84, -5.62, 36.24], [-4.37, -1.49, 36.27], [-6.61, -3.64, 36.23], [-4.53, -7.52, 36.24], [-8.59, -7.5, 36.21], [-2.24, -3.55, 36.2], [-6.58, -1.51, 36.16], [-8.76, -3.62, 36.13], [-6.43, -7.53, 36.1], [-4.1, -5.6, 36.1], [-4.19, -3.6, 34.27], [-6.4, -1.54, 34.27], [-8.76, -5.47, 34.28], [-6.6, -7.69, 34.21], [-11.0, -5.66, 34.17], [-8.55, -1.6, 34.12], [-4.5, -1.64, 34.17], [-6.65, -5.48, 34.13], [-4.27, -7.67, 34.25], [-1.98, -3.46, 34.1], [-6.75, -3.49, 34.11], [-8.74, -7.47, 34.06], [-4.38, -5.66, 34.1], [-11.01, -7.59, 34.0], [-8.93, -3.51, 34.0], [-2.54, -1.65, 34.36], [-6.92, -7.5, 32.24], [-4.46, -5.59, 32.26], [-6.45, -1.43, 32.17], [-8.78, -3.63, 32.14], [-4.47, -1.86, 32.05], [-11.23, -5.61, 32.09], [-6.36, -5.68, 32.03], [-8.44, -1.61, 31.86], [-2.11, -3.77, 32.01], [-8.87, -7.37, 32.03], [-12.94, -7.49, 31.62], [-6.5, -3.62, 32.07], [-4.37, -3.74, 32.09], [-10.73, -7.46, 31.72], [-8.32, -5.48, 31.83], [-10.72, -7.48, 29.88]], "relaxed_positions_A": [[-6.67, -5.99, 6.63], [-8.85, -4.0, 8.63], [-4.92, -7.63, 8.06], [-6.6, -1.4, 9.69], [-6.63, -5.61, 10.75], [-4.43, 0.0, 12.3], [-8.32, -3.99, 12.3], [-6.66, -2.38, 13.9], [-6.62, -6.37, 14.69], [-8.85, -3.99, 16.29], [-0.54, 0.0, 16.29], [-6.62, -1.6, 17.89], [-6.66, -5.59, 18.67], [-4.43, 0.0, 20.27], [-8.32, -3.99, 20.27], [-6.66, -2.38, 21.87], [-6.62, -6.37, 22.66], [-8.85, -3.99, 24.26], [-0.54, 0.0, 24.26], [-6.68, -1.58, 25.81], [-6.41, -5.65, 26.79], [-4.55, -0.03, 28.06], [-8.48, -4.24, 28.08], [-6.72, -2.69, 29.49], [-11.1, -5.99, 6.63], [-4.42, -4.0, 8.63], [-9.35, -7.63, 8.06], [-2.17, -1.4, 9.69], [-11.06, -5.61, 10.75], [0.0, 0.0, 12.3], [-3.89, -3.99, 12.3], [-2.23, -2.38, 13.9], [-11.05, -6.37, 14.69], [-4.43, -3.99, 16.29], [-4.96, 0.0, 16.29], [-2.2, -1.6, 17.89], [-11.08, -5.59, 18.67], [0.0, 0.0, 20.27], [-3.89, -3.99, 20.27], [-2.23, -2.38, 21.87], [-11.05, -6.37, 22.66], [-4.43, -3.99, 24.26], [-4.96, 0.0, 24.26], [-2.14, -1.6, 25.87], [-11.23, -5.58, 26.63], [-13.03, -7.87, 28.64], [-4.06, -4.0, 28.32], [-2.36, -1.94, 29.95], [-4.56, -5.5, 51.0], [-6.86, -7.59, 48.91], [-4.59, -5.59, 49.27], [-6.77, -1.48, 48.98], [-4.35, -1.6, 48.82], [-11.26, -5.64, 48.94], [-6.5, -5.63, 48.85], [-8.79, -1.35, 48.84], [-2.5, -3.67, 48.88], [-9.05, -7.57, 48.84], [-4.2, -7.49, 48.85], [-6.37, -3.37, 48.77], [-2.09, -1.62, 48.79], [-4.43, -3.64, 48.72], [-10.96, -7.59, 48.64], [-8.45, -5.78, 48.58], [-8.42, -3.54, 46.5], [-2.0, -1.66, 46.91], [-4.37, -5.52, 46.76], [-11.03, -7.6, 46.79], [-6.57, -5.64, 46.85], [-4.13, -1.66, 46.78], [-8.95, -1.73, 46.79], [-11.13, -5.5, 46.75], [-8.77, -7.71, 46.76], [-6.43, -3.5, 46.71], [-2.37, -3.57, 46.74], [-4.39, -7.44, 46.75], [-8.78, -5.47, 46.68], [-6.59, -7.66, 46.65], [-4.53, -3.63, 46.6], [-6.84, -1.59, 46.56], [-11.3, -7.57, 44.81], [-8.96, -5.62, 44.8], [-2.14, -1.54, 44.77], [-4.34, -3.61, 44.71], [-8.74, -1.62, 44.68], [-6.79, -5.64, 44.68], [-10.84, -5.65, 44.66], [-4.31, -1.54, 44.65], [-6.62, -3.68, 44.67], [-4.53, -7.52, 44.65], [-8.6, -7.52, 44.64], [-2.24, -3.53, 44.62], [-6.6, -1.55, 44.58], [-8.77, -3.65, 44.54], [-6.42, -7.55, 44.52], [-4.13, -5.58, 44.48], [-4.13, -3.59, 42.75], [-6.42, -1.62, 42.7], [-8.77, -5.52, 42.69], [-6.6, -7.62, 42.64], [-11.09, -5.64, 42.61], [-8.6, -1.65, 42.58], [-4.54, -1.65, 42.58], [-6.62, -5.49, 42.55], [-4.33, -7.67, 42.57], [-1.99, -3.53, 42.55], [-6.78, -3.54, 42.54], [-8.71, -7.51, 42.52], [-4.35, -5.53, 42.48], [-11.03, -7.63, 42.43], [-8.95, -3.57, 42.42], [-2.39, -1.6, 42.37], [-6.82, -7.58, 40.65], [-4.53, -5.61, 40.6], [-6.6, -1.54, 40.59], [-8.77, -3.64, 40.54], [-4.28, -1.66, 40.5], [-11.2, -5.63, 40.48], [-6.41, -5.64, 40.47], [-8.76, -1.5, 40.45], [-2.19, -3.68, 40.46], [-8.96, -7.52, 40.44], [-13.02, -7.52, 40.44], [-6.66, -3.53, 40.41], [-2.17, -1.55, 40.38], [-4.35, -3.65, 40.33], [-10.85, -7.55, 40.32], [-8.56, -5.58, 40.27], [-8.55, -3.59, 38.54], [-2.0, -1.62, 38.49], [-4.34, -5.52, 38.48], [-11.03, -7.62, 38.44], [-6.66, -5.64, 38.4], [-4.17, -1.65, 38.37], [-8.96, -1.66, 38.37], [-11.04, -5.49, 38.34], [-8.75, -7.67, 38.36], [-6.41, -3.53, 38.34], [-2.35, -3.54, 38.33], [-4.29, -7.51, 38.31], [-8.78, -5.54, 38.27], [-6.6, -7.64, 38.22], [-4.53, -3.57, 38.21], [-6.82, -1.6, 38.17], [-11.23, -7.56, 36.44], [-8.95, -5.58, 36.39], [-2.19, -1.53, 36.37], [-4.35, -3.65, 36.34], [-8.69, -1.64, 36.32], [-6.77, -5.63, 36.26], [-10.85, -5.62, 36.27], [-4.39, -1.49, 36.28], [-6.62, -3.64, 36.24], [-4.54, -7.53, 36.26], [-8.6, -7.5, 36.24], [-2.24, -3.55, 36.21], [-6.58, -1.53, 36.17], [-8.77, -3.63, 36.15], [-6.43, -7.53, 36.11], [-4.1, -5.6, 36.11], [-4.2, -3.61, 34.26], [-6.4, -1.54, 34.28], [-8.77, -5.48, 34.3], [-6.61, -7.69, 34.23], [-11.0, -5.66, 34.17], [-8.56, -1.61, 34.13], [-4.51, -1.64, 34.18], [-6.65, -5.48, 34.14], [-4.26, -7.68, 34.26], [-1.98, -3.47, 34.12], [-6.76, -3.5, 34.12], [-8.77, -7.47, 34.06], [-4.39, -5.67, 34.11], [-11.01, -7.59, 34.04], [-8.93, -3.52, 34.0], [-2.55, -1.65, 34.37], [-6.94, -7.51, 32.24], [-4.48, -5.6, 32.27], [-6.46, -1.43, 32.18], [-8.79, -3.64, 32.15], [-4.48, -1.85, 32.04], [-11.24, -5.62, 32.1], [-6.37, -5.69, 32.04], [-8.46, -1.61, 31.85], [-2.13, -3.77, 32.02], [-8.89, -7.37, 32.04], [-12.94, -7.49, 31.65], [-6.5, -3.62, 32.07], [-4.37, -3.75, 32.11], [-10.75, -7.46, 31.71], [-8.33, -5.49, 31.78], [-10.74, -7.47, 29.87]], "largest_force_eV_per_A": 0.077}, "notes_on_the_results": {"warnings": ["Li₃TaO₄'s bare levels, and so the dipole, are those of its partly filled plane, and may be far from a real surface's. So may the line-up, where the crystals hardly bond."]}, "run_times": ["structure search with the learned potential PET-MAD and D3 (192 atoms): 501 s on 16 vCPUs (AMD EPYC).", "r²SCAN+rVV10 potentials and edges of a bulk crystal in our DFT code, 2 runs (8 to 32 atoms): 6 to 25 s each on 16 vCPUs (AMD EPYC).", "HSE06 band edges of a bulk crystal in our DFT code (8 atoms): 32 s on 16 vCPUs (Intel Xeon).", "HSE06 band edges of a bulk crystal in our DFT code (32 atoms): 13 s on 60 vCPUs (AMD EPYC).", "r²SCAN+rVV10 relaxation of a slab in our DFT code, 5 runs (48 to 192 atoms): 58 to 626 s each on 16 vCPUs (AMD EPYC).", "r²SCAN+rVV10 single point of a slab in our DFT code, 5 runs (48 to 192 atoms): 100 to 541 s each on 16 vCPUs (AMD EPYC, Intel Xeon)."]}